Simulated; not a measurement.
{"material": "Cmcm HfGe₂(010) on P2₁/c Sr₂B₂O₅(001)", "family": "metals on semiconductors and insulators", "design": {"substrate": "Sr2B2O5", "film": "HfGe2", "fit": 1}, "method": "One abrupt interface between two stoichiometric slabs in vacuum, at 0 K, with the film strained to the substrate. Indices are on the axes of each space group's standard setting. Each crystal was relaxed beforehand in r²SCAN+rVV10 in VASP. The learned potential PET-MAD ranked its faces and endings, and with D3 chose the arrangement, and but for magnetic metals and some other magnets set the film's thinning and inner displacements and each slab's far face, which DFT holds as they are. r²SCAN+rVV10 in our DFT code (PAW, 480 eV, dipole correction) relaxed up to 6 Å on each side of the interface, and the same atoms of each slab alone, for up to three pairs of endings. The values are those of the pair with the highest work of separation less the cost of its two cuts, which is the potential's less what the bare slabs gain in DFT. Band edges are those of the unstrained bulk crystals in HSE06, plus any spin–orbit shift from r²SCAN in VASP, lined up by the atoms' potentials in each slab's middle, and followed to the interface along any field there.", "check_against_measurements": {"summary": "The barriers were compared with published measurements on 249 pairs, whatever face was measured and with a pair's two barriers related by its measured gap, and were 0.45 eV off for electrons and 0.53 for holes (root mean square), with the largest misses on wide gaps. Their differences between two substrates under one metal beat predicting none, though for electrons only narrowly without the gaps of over 5 eV, but those between two metals on one substrate didn't: they were 0.44 eV off against 0.38, though 70% of those measured at 0.2 eV or more had the right sign. The works were compared with those of 62 pairs, mostly from liquid drops on ceramics or glass and then raised by 28% (the median by which the solid metals' calculated surface energies exceed their liquids' measured surface tensions), and were 0.76 J/m² too high on average, most of all on nitrides, SiC and diamond, and their differences were worse than predicting none (1.04 against 0.54 J/m²). The dipole is unchecked. Where two metals' barriers were calculated to differ by 0.65 eV or more, the measured difference was typically a third of that, so a ranking of metals is the calculation's, and may not hold in real contacts. The 25 electron barriers that were calculated at 0.6 eV or less, with 1.5 eV or more for holes, were 0.5 eV too low on average. About a fifth of the library was added after this comparison: most of its magnets, ordered alloys and semimetals, every crystal of over 24 atoms, and those with Pr, Nd or a noble gas. Eleven electron barriers with those metals, seven of them Cr's, were then 0.77 eV off, or 0.43 without Cr on BN, which was 2.2 eV too low. Three more were stopped unfinished.", "properties": {"electron barrier": {"bar": "missed, with an error in a change of substrate of 0.63 eV, against a bar of 0.40 and 1.31 for predicting no change", "least_change_taken_as_resolved": "0.65 eV"}, "hole barrier": {"bar": "missed, with an error in a change of substrate of 0.80 eV, against a bar of 0.40 and 1.71 for predicting no change", "least_change_taken_as_resolved": "0.8 eV"}}, "failed": {"a barrier's change between two metals on one substrate": "an error of 0.44 eV, against a bar of 0.40 and 0.38 for predicting no change", "work of separation": "an error in a change of 1.04 J/m², against a bar of 0.45 and 0.54 for predicting no change"}}, "known_limit": "Against measurements of liquid metals on crystals with a gap, this method's works of separation did worse than predicting no change. They are those of ideal, clean faces, and can be many times the measured ones, above all on diamond, SiC and nitrides.", "warnings": ["Only those faces of Sr₂B₂O₅ that have small cells were tried, so it may have one of lower energy.", "Nothing tests how far the two crystals would react in time, or whether this interface could be grown. Other faces, endings or oxygen contents can give very different values."], "caution": "Some of these results are doubtful; see the notes after them.", "substrate": {"formula": "Sr2B2O5", "space_group": "P2_1/c", "lattice_lengths_A": [7.723, 5.335, 11.824], "face": "(001)", "cells_in_the_ending": 1, "outer_planes_before_relaxing": "SrO₂, SrO at 0.4 Å, B₂O at 1.0 Å, O₂ at 2.0 Å", "on_the_relaxed_bare_face": "each element's outermost atom lies at a depth of 0.0 Å for O, 0.3 Å for Sr and 0.9 Å for B", "hse06_gap_eV": 6.17, "r2scan_rvv10_gap_without_spin_orbit_coupling_eV": 4.93, "spin_orbit_coupling_included": true, "bare_ionisation_energy_eV": 6.19, "bare_electron_affinity_eV": 0.02}, "film": {"formula": "HfGe2", "space_group": "Cmcm", "lattice_lengths_A": [3.78, 14.938, 3.733], "face": "(010)", "cells_in_the_ending": 1, "outer_planes_before_relaxing": "Hf, Ge at 0.7 Å, Ge at 2.5 Å", "on_the_relaxed_bare_face": "each element's outermost atom lies at a depth of 0.0 Å for Ge and 0.2 Å for Hf", "note": "The lattice lengths are the unstrained crystal's, and the bare levels the strained film's.", "bare_work_function_eV": 3.92}, "fit": "6 cells of HfGe₂(010) on 2 of Sr₂B₂O₅(001), with [101] along [010], in 82.4 Å² and 216 atoms; the film is strained by +0.5% and −3.2% in the plane and +1.4% along its normal", "values": {"electron_barrier_eV": 1.14, "hole_barrier_eV": 5.03, "work_of_separation_J_per_m2": 1.13, "shortest_distance_across_A": 2.16, "interface_dipole_eV": 2.76}, "standard_errors": {}, "definitions": {"electron_barrier_eV": "The substrate's conduction edge less the Fermi level.", "hole_barrier_eV": "The Fermi level less the substrate's valence edge.", "work_of_separation_J_per_m2": "The energy to part the interface into two relaxed slabs, with the film still strained.", "shortest_distance_across_A": "The shortest distance between an atom of the substrate and one of the film.", "interface_dipole_eV": "How far joining raises the film's levels against the substrate's, from where a common vacuum level puts them."}, "search": ["the learned potential PET-MAD, with D3's dispersion, relaxed 30 placings of 2 pairs of endings, and has a work of separation of 0.92 J/m² for this one", "Sr₂B₂O₅ ends, before relaxing and in one cell of its face, in SrO₂, SrO at 0.4 Å, B₂O at 1.0 Å, O₂ at 2.0 Å", "HfGe₂ ends, before relaxing and in one cell of its face, in Hf, Ge at 0.7 Å, Ge at 2.5 Å"], "other_endings": ["in the same DFT with HfGe₂ ending in Ge₂, Hf at 2.2 Å, Ge at 2.9 Å, which ranks 0.57 J/m² behind: electron barrier 3.21 eV, hole barrier 2.96 eV, dipole +2.00 eV and work of separation 0.69 J/m², with a bare work function of 5.24 eV for HfGe₂ and Ge–O nearest across (its joined cell's furthest atom, of Ge, moved 0.85 Å)"], "bonding": "shortest distance across 2.16 Å (Hf–O, the film's atom first); contacts within 1.17 times their covalent radii and 0.7 Å of both atoms' shortest: Hf–O 4.9 per nm² at 2.16–2.35 Å, Ge–Sr 4.9 per nm² at 3.05–3.17 Å, Hf–Sr 2.4 per nm² at 3.51–3.52 Å", "structure": {"cell_A": [[5.335, 0.0, 0.0], [0.0, 15.445, 0.0], [0.0, 0.0, 50.4]], "symbols": "O Sr O O Sr B B O O O O B B Sr O O Sr O O Sr O O Sr B B O O O O B B Sr O O Sr O O Sr O O Sr B B O O O O B B Sr O O Sr O O Sr O O Sr B B O O O O B B Sr O O Sr O O Sr O O Sr B B O O O O B B Sr O O Sr O O Sr O O Sr B B O O O O B B Sr O O Sr O O Sr O O Sr B B O O O O B B Sr O O Sr O O Sr O O Sr B B O O O O B B Sr O O Sr O Ge Ge Hf Ge Ge Hf Ge Ge Hf Ge Ge Hf Ge Ge Hf Ge Ge Hf Ge Ge Hf Ge Ge Hf Ge Ge Hf Ge Ge Hf Ge Ge Hf Ge Ge Hf Ge Ge Hf Ge Ge Hf Ge Ge Hf Ge Ge Hf Ge Ge Hf Ge Ge Hf Ge Ge Hf Ge Ge Hf Ge Ge Hf Ge Ge Hf Ge Ge Hf Ge Ge Hf", "substrate_atoms": 144, "positions_from_the_learned_potential_A": [[4.66, 6.99, 6.8], [3.1, 1.36, 7.06], [4.44, 3.32, 7.25], [1.51, 3.15, 7.08], [2.91, 5.23, 7.31], [0.36, 3.57, 7.64], [0.14, 7.44, 7.77], [1.49, 7.33, 7.89], [4.73, 0.46, 8.77], [0.6, 4.43, 8.79], [3.78, 5.24, 9.63], [5.13, 5.14, 9.75], [4.94, 1.27, 9.92], [2.41, 7.31, 10.34], [3.79, 1.73, 10.48], [0.82, 1.46, 10.49], [2.19, 3.53, 10.68], [0.54, 5.65, 10.77], [3.18, 7.28, 12.7], [4.85, 1.72, 12.79], [3.49, 3.8, 12.94], [1.13, 3.5, 13.02], [5.09, 5.65, 13.12], [2.3, 3.96, 13.56], [2.42, 0.1, 13.69], [1.07, 0.01, 13.83], [3.22, 0.87, 14.61], [2.12, 4.72, 14.75], [4.26, 5.58, 15.53], [2.92, 5.49, 15.67], [3.04, 1.63, 15.8], [0.24, 7.67, 16.24], [4.2, 2.08, 16.34], [1.85, 1.79, 16.42], [0.48, 3.87, 16.57], [2.16, 6.03, 16.66], [4.83, 7.64, 18.6], [3.15, 2.08, 18.69], [4.52, 4.15, 18.84], [1.54, 3.86, 18.92], [2.91, 6.0, 19.03], [0.37, 4.31, 19.46], [0.25, 0.46, 19.59], [1.6, 0.37, 19.73], [4.78, 1.22, 20.52], [0.55, 5.08, 20.65], [3.74, 5.93, 21.43], [5.09, 5.84, 21.57], [4.96, 1.99, 21.7], [2.43, 0.3, 22.14], [3.8, 2.44, 22.24], [0.82, 2.15, 22.32], [2.19, 4.23, 22.47], [0.51, 6.38, 22.57], [3.2, 0.41, 24.6], [4.79, 2.44, 24.56], [3.4, 4.62, 24.77], [1.11, 4.14, 25.25], [5.12, 6.35, 24.87], [2.31, 4.72, 25.55], [2.25, 0.55, 25.54], [0.91, 0.55, 25.35], [2.63, 0.72, 26.93], [2.21, 5.54, 26.74], [4.41, 6.2, 27.38], [3.09, 6.23, 27.63], [3.0, 1.95, 27.54], [0.29, 0.45, 27.77], [4.17, 2.5, 27.14], [2.11, 2.4, 28.48], [0.43, 4.21, 27.89], [2.44, 6.9, 28.64], [4.66, 14.72, 6.8], [3.1, 9.08, 7.06], [4.44, 11.05, 7.25], [1.51, 10.87, 7.08], [2.91, 12.95, 7.31], [0.36, 11.29, 7.64], [0.14, 15.16, 7.77], [1.49, 15.05, 7.89], [4.73, 8.19, 8.77], [0.6, 12.16, 8.79], [3.78, 12.96, 9.63], [5.13, 12.86, 9.75], [4.94, 8.99, 9.92], [2.41, 15.03, 10.34], [3.79, 9.45, 10.48], [0.82, 9.18, 10.49], [2.19, 11.25, 10.68], [0.54, 13.37, 10.77], [3.18, 15.01, 12.7], [4.85, 9.44, 12.79], [3.49, 11.52, 12.94], [1.13, 11.23, 13.02], [5.09, 13.37, 13.12], [2.3, 11.68, 13.56], [2.42, 7.82, 13.69], [1.07, 7.73, 13.83], [3.22, 8.59, 14.61], [2.12, 12.44, 14.75], [4.26, 13.3, 15.53], [2.92, 13.21, 15.67], [3.04, 9.35, 15.8], [0.24, 15.39, 16.24], [4.2, 9.81, 16.34], [1.85, 9.52, 16.42], [0.48, 11.59, 16.57], [2.16, 13.75, 16.66], [4.83, 15.36, 18.6], [3.15, 9.8, 18.69], [4.52, 11.87, 18.84], [1.54, 11.58, 18.92], [2.91, 13.72, 19.03], [0.37, 12.04, 19.46], [0.25, 8.18, 19.59], [1.6, 8.09, 19.73], [4.78, 8.95, 20.52], [0.55, 12.8, 20.65], [3.74, 13.66, 21.43], [5.09, 13.57, 21.57], [4.96, 9.71, 21.7], [2.43, 8.02, 22.14], [3.8, 10.16, 22.24], [0.82, 9.87, 22.32], [2.19, 11.95, 22.47], [0.51, 14.11, 22.57], [3.37, 8.0, 24.43], [4.92, 10.08, 24.51], [3.39, 12.05, 24.84], [1.02, 11.99, 24.87], [4.89, 14.0, 24.78], [2.2, 12.36, 25.4], [2.63, 8.44, 25.47], [1.28, 8.35, 25.57], [3.49, 9.04, 26.49], [2.1, 13.21, 26.54], [4.32, 13.81, 27.3], [3.05, 13.43, 27.58], [3.1, 9.8, 27.64], [0.39, 8.23, 27.91], [4.14, 10.05, 28.52], [1.86, 10.22, 27.73], [0.39, 11.99, 28.09], [2.55, 13.14, 28.81], [0.93, 8.77, 43.6], [3.6, 8.77, 43.58], [2.26, 10.05, 41.29], [2.27, 7.47, 40.85], [0.93, 11.34, 38.99], [0.93, 8.76, 38.25], [2.26, 7.47, 36.09], [2.26, 10.05, 36.08], [3.59, 8.77, 33.91], [0.94, 8.8, 32.83], [1.69, 10.03, 30.61], [4.37, 9.96, 30.74], [0.93, 13.91, 43.6], [3.6, 13.92, 43.58], [2.26, 15.19, 41.29], [2.27, 12.62, 40.85], [0.93, 1.04, 38.99], [0.93, 13.91, 38.25], [2.26, 12.62, 36.09], [2.26, 15.19, 36.08], [3.59, 13.88, 33.96], [0.95, 13.86, 33.23], [2.24, 15.26, 31.46], [4.92, 15.17, 31.22], [3.6, 11.34, 43.6], [0.93, 11.34, 43.58], [4.93, 12.62, 41.29], [4.93, 10.04, 40.85], [3.59, 13.91, 38.99], [3.59, 11.34, 38.25], [4.93, 10.05, 36.09], [4.93, 12.62, 36.08], [0.88, 11.28, 33.92], [3.53, 11.29, 33.02], [5.13, 12.51, 31.15], [2.48, 12.73, 30.85], [0.93, 3.62, 43.6], [3.6, 3.62, 43.58], [2.26, 4.9, 41.29], [2.27, 2.32, 40.85], [0.93, 6.19, 38.99], [0.93, 3.61, 38.25], [2.26, 2.32, 36.09], [2.26, 4.9, 36.08], [3.5, 3.65, 33.98], [0.86, 3.51, 33.16], [2.16, 4.81, 31.39], [4.81, 4.67, 31.25], [3.6, 1.04, 43.6], [0.93, 1.05, 43.58], [4.93, 2.32, 41.29], [4.93, 15.19, 40.85], [3.59, 3.61, 38.99], [3.59, 1.04, 38.25], [4.93, 15.2, 36.09], [4.93, 2.32, 36.08], [1.02, 1.0, 33.98], [3.7, 1.18, 33.06], [4.78, 2.19, 30.32], [2.12, 2.31, 30.72], [3.6, 6.19, 43.6], [0.93, 6.19, 43.58], [4.93, 7.47, 41.29], [4.93, 4.9, 40.85], [3.59, 8.76, 38.99], [3.59, 6.19, 38.25], [4.93, 4.9, 36.09], [4.93, 7.47, 36.08], [0.93, 6.2, 33.92], [3.58, 6.23, 33.14], [4.94, 7.33, 31.08], [2.32, 7.35, 30.74]], "relaxed_positions_A": [[4.66, 6.99, 6.8], [3.1, 1.36, 7.06], [4.44, 3.32, 7.25], [1.51, 3.15, 7.08], [2.91, 5.23, 7.31], [0.36, 3.57, 7.64], [0.14, 7.44, 7.77], [1.49, 7.33, 7.89], [4.73, 0.46, 8.77], [0.6, 4.43, 8.79], [3.78, 5.24, 9.63], [5.13, 5.14, 9.75], [4.94, 1.27, 9.92], [2.41, 7.31, 10.34], [3.79, 1.73, 10.48], [0.82, 1.46, 10.49], [2.19, 3.53, 10.68], [0.54, 5.65, 10.77], [3.18, 7.28, 12.7], [4.85, 1.72, 12.79], [3.49, 3.8, 12.94], [1.13, 3.5, 13.02], [5.09, 5.65, 13.12], [2.3, 3.96, 13.56], [2.42, 0.1, 13.69], [1.07, 0.01, 13.83], [3.22, 0.87, 14.61], [2.12, 4.72, 14.75], [4.26, 5.58, 15.53], [2.92, 5.49, 15.67], [3.04, 1.63, 15.8], [0.24, 7.67, 16.24], [4.2, 2.08, 16.34], [1.85, 1.79, 16.42], [0.48, 3.87, 16.57], [2.16, 6.03, 16.66], [4.83, 7.64, 18.6], [3.15, 2.08, 18.69], [4.52, 4.15, 18.84], [1.54, 3.86, 18.92], [2.91, 6.0, 19.03], [0.37, 4.31, 19.46], [0.25, 0.46, 19.59], [1.6, 0.37, 19.73], [4.78, 1.22, 20.52], [0.55, 5.08, 20.65], [3.74, 5.93, 21.43], [5.09, 5.84, 21.57], [4.96, 1.99, 21.7], [2.43, 0.3, 22.14], [3.8, 2.44, 22.24], [0.82, 2.15, 22.32], [2.19, 4.23, 22.47], [0.51, 6.38, 22.57], [3.17, 0.38, 24.56], [4.79, 2.43, 24.63], [3.44, 4.63, 24.7], [1.14, 4.16, 25.08], [5.15, 6.36, 24.91], [2.32, 4.74, 25.45], [2.26, 0.54, 25.55], [0.91, 0.56, 25.4], [2.71, 0.71, 26.91], [2.17, 5.56, 26.62], [4.37, 6.19, 27.32], [3.04, 6.23, 27.56], [3.04, 1.97, 27.52], [0.4, 0.34, 27.92], [4.17, 2.56, 27.08], [2.09, 2.4, 28.43], [0.44, 4.24, 27.92], [2.38, 6.86, 28.58], [4.66, 14.72, 6.8], [3.1, 9.08, 7.06], [4.44, 11.05, 7.25], [1.51, 10.87, 7.08], [2.91, 12.95, 7.31], [0.36, 11.29, 7.64], [0.14, 15.16, 7.77], [1.49, 15.05, 7.89], [4.73, 8.19, 8.77], [0.6, 12.16, 8.79], [3.78, 12.96, 9.63], [5.13, 12.86, 9.75], [4.94, 8.99, 9.92], [2.41, 15.03, 10.34], [3.79, 9.45, 10.48], [0.82, 9.18, 10.49], [2.19, 11.25, 10.68], [0.54, 13.37, 10.77], [3.18, 15.01, 12.7], [4.85, 9.44, 12.79], [3.49, 11.52, 12.94], [1.13, 11.23, 13.02], [5.09, 13.37, 13.12], [2.3, 11.68, 13.56], [2.42, 7.82, 13.69], [1.07, 7.73, 13.83], [3.22, 8.59, 14.61], [2.12, 12.44, 14.75], [4.26, 13.3, 15.53], [2.92, 13.21, 15.67], [3.04, 9.35, 15.8], [0.24, 15.39, 16.24], [4.2, 9.81, 16.34], [1.85, 9.52, 16.42], [0.48, 11.59, 16.57], [2.16, 13.75, 16.66], [4.83, 15.36, 18.6], [3.15, 9.8, 18.69], [4.52, 11.87, 18.84], [1.54, 11.58, 18.92], [2.91, 13.72, 19.03], [0.37, 12.04, 19.46], [0.25, 8.18, 19.59], [1.6, 8.09, 19.73], [4.78, 8.95, 20.52], [0.55, 12.8, 20.65], [3.74, 13.66, 21.43], [5.09, 13.57, 21.57], [4.96, 9.71, 21.7], [2.43, 8.02, 22.14], [3.8, 10.16, 22.24], [0.82, 9.87, 22.32], [2.19, 11.95, 22.47], [0.51, 14.11, 22.57], [3.4, 8.02, 24.41], [4.94, 10.08, 24.54], [3.41, 12.07, 24.77], [1.04, 11.99, 24.81], [4.91, 14.03, 24.85], [2.22, 12.38, 25.34], [2.66, 8.47, 25.46], [1.31, 8.41, 25.52], [3.51, 9.06, 26.48], [2.1, 13.24, 26.46], [4.29, 13.78, 27.3], [3.01, 13.45, 27.57], [3.15, 9.8, 27.69], [0.4, 8.21, 27.87], [4.22, 10.04, 28.53], [1.89, 10.16, 27.81], [0.4, 11.94, 27.95], [2.4, 13.21, 28.76], [0.69, 8.7, 43.7], [3.35, 8.7, 43.68], [2.02, 9.98, 41.39], [2.02, 7.4, 40.95], [0.68, 11.27, 39.09], [0.68, 8.7, 38.35], [2.02, 7.41, 36.18], [2.02, 9.98, 36.18], [3.28, 8.77, 33.97], [0.6, 8.6, 33.0], [1.99, 10.02, 31.28], [4.63, 10.04, 30.84], [0.69, 13.85, 43.7], [3.35, 13.85, 43.68], [2.02, 15.13, 41.39], [2.02, 12.55, 40.95], [0.68, 0.97, 39.09], [0.68, 13.84, 38.35], [2.02, 12.56, 36.18], [2.02, 15.13, 36.18], [3.28, 13.89, 34.01], [0.6, 13.73, 33.16], [2.03, 15.26, 31.56], [4.71, 15.39, 31.26], [3.36, 11.27, 43.7], [0.69, 11.28, 43.68], [4.69, 12.55, 41.39], [4.69, 9.98, 40.95], [3.35, 13.84, 39.09], [3.35, 11.27, 38.35], [4.69, 9.98, 36.18], [4.69, 12.55, 36.18], [0.74, 11.18, 33.97], [3.43, 11.34, 33.09], [4.87, 12.79, 30.75], [2.21, 12.73, 30.85], [0.69, 3.55, 43.7], [3.35, 3.55, 43.68], [2.02, 4.83, 41.39], [2.02, 2.26, 40.95], [0.68, 6.12, 39.09], [0.68, 3.55, 38.35], [2.02, 2.26, 36.18], [2.02, 4.83, 36.18], [3.29, 3.62, 34.05], [0.66, 3.43, 33.23], [2.07, 4.79, 31.54], [4.73, 4.7, 31.26], [3.36, 0.98, 43.7], [0.69, 0.98, 43.68], [4.69, 2.26, 41.39], [4.69, 15.13, 40.95], [3.35, 3.55, 39.09], [3.35, 0.97, 38.35], [4.69, 15.13, 36.18], [4.69, 2.26, 36.18], [0.76, 0.91, 34.06], [3.4, 1.1, 33.27], [4.72, 2.32, 30.19], [2.09, 2.31, 30.7], [3.36, 6.13, 43.7], [0.69, 6.13, 43.68], [4.69, 7.41, 41.39], [4.69, 4.83, 40.95], [3.35, 8.7, 39.09], [3.35, 6.12, 38.35], [4.69, 4.83, 36.18], [4.69, 7.41, 36.18], [0.77, 6.08, 34.01], [3.44, 6.24, 33.18], [4.88, 7.34, 30.72], [2.22, 7.31, 30.78]], "largest_force_eV_per_A": 0.063}, "notes_on_the_results": {"warnings": ["The joined cell has rearranged, moving an atom of O in Sr₂B₂O₅ by 1.3 Å and an atom of Ge in HfGe₂ by 1.3 Å, and another search could end elsewhere."]}, "run_times": ["structure search with the learned potential PET-MAD and D3 (216 atoms): 745 s on 16 vCPUs (AMD EPYC).", "r²SCAN+rVV10 potentials and edges of a bulk crystal in our DFT code (36 atoms): 8 s on 16 vCPUs (AMD EPYC).", "HSE06 band edges of a bulk crystal in our DFT code (36 atoms): 28 s on 60 vCPUs (AMD EPYC).", "r²SCAN+rVV10 relaxation of a slab in our DFT code (216 atoms): 5,680 s on 16 vCPUs (Intel Xeon).", "r²SCAN+rVV10 relaxation of a slab in our DFT code, 6 runs (72 to 216 atoms): 200 to 3,950 s each on 16 vCPUs (AMD EPYC, Intel Xeon).", "r²SCAN+rVV10 single point of a slab in our DFT code, 2 runs (216 atoms): 242 to 408 s each on 60 vCPUs (Intel Xeon).", "r²SCAN+rVV10 single point of a slab in our DFT code, 3 runs (72 to 144 atoms): 82 to 175 s each on 16 vCPUs (AMD EPYC)."]}